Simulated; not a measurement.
{"formula": "La3AsO7", "space_group": "Cmcm", "property": "band gap", "method": {"name": "HSE06, without phonons or spin–orbit coupling, but for the values that name the coupling", "program": "dft", "known_error": "In our tests on crystals other than halides to which it gave 4 to 6 eV, HSE06 missed 14 measured band gaps by 0.4 eV on average, nearly always too narrow, and 28 edges of absorption by as much, either way."}, "notes": ["HSE06's band edges were sought on its k-mesh, at points where the ground state's bands lie at or near their edges, and where its own levels pointed to a narrower gap. So a place that symmetry doesn't fix is usually taken from those bands, and is only rough.", "Coordinates of k are in the reciprocal axes of the conventional cell."], "structure": {"cell": {"a": 7.629, "b": 10.886, "c": 7.692}, "sites": [["La", "4a", 0, 0, 0], ["La", "8g", 0.2338, 0.2675, 0.25], ["As", "4b", 0, 0.5, 0], ["O", "4c", 0, 0.1319, 0.25], ["O", "4c", 0, 0.4487, 0.25], ["O", "4c", 0, 0.8715, 0.25], ["O", "16h", 0.1746, 0.384, 0.5265]], "relaxed_in": "r²SCAN", "starting_structure": "a guess, made by putting other elements into a known structure and scaling its cell"}, "values": {"band_gap_eV": 4.09, "gap_type": "indirect", "valence_top_at": "near k = (0.67, 0, 0)", "conduction_bottom_at": "Γ", "least_direct_gap_eV": 4.2, "least_direct_gap_at": "Γ", "band_gap_with_spin_orbit_eV": 4.09}, "ground_state": {"method": "r²SCAN", "program": "dft", "energy_above_hull_meV_per_atom": 127, "band_gap_eV": 3.01, "magnetic_order": "none"}, "notes_on_the_results": {"notes": ["Spin–orbit coupling doesn't change the gap in r²SCAN on this structure, and so is taken not to change HSE06's.", "The remaining notes are on the crystal's structure and ground state.", "The crystal lies 127 meV per atom above another structure of this formula, one built by analogy with a form of La₃PO₇, in space group C2/m."]}, "run_times": {"this_property": ["HSE06 single point with band energies (22 atoms, 3×3×3 k-mesh, bands at 6 k-points): 20 s on 16 vCPUs (AMD EPYC).", "r²SCAN+SOC single point with band energies (22 atoms, 36 k-points, with a search for the band edges over many further k-points): 21 s on 16 vCPUs (AMD EPYC).", "Together these used 11 vCPU-minutes.", "Of these, the runs added for a study of the band edges with spin–orbit coupling (methods run: r²SCAN+SOC) used 5.6 vCPU-minutes.", "A calculation may also rest on runs that weren't added for it."]}}